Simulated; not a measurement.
{"series": "Diffusion of N as an interstitial along interfaces of NiSi (MnP type)", "what_changes": "the liner or cap", "about": "These values are gathered from the members' own records, and the series may have further members that aren't given here. A pair of members is compared in the methods that have both. The methods disagree on it if two put it in opposite orders, each by more than any stated margin, and it's otherwise too close to tell if one is within that margin. Signs are counted likewise. A percentage is null where the mean size is within the margin. Agreement between methods doesn't show that they're right.", "quantities": [{"quantity": "migration barrier in the easiest direction, in eV", "methods_and_checks": [{"for": ["coincidence interface of Pnma NiSi(010) with Ta-terminated WC-type TaN(0001)"], "about": "r²SCAN forms and saddles in the DFT code, from a learned potential's search, with the other methods as single points on those structures, scaled to their own lattices. They're at 0 K, with one defect in a small periodic cell. Each migration barrier counts from the lowest state in its own cell, so an interface that binds the mover can have a higher one than the crystal and still carry more. A migration barrier leaves out the cost of forming the defect. Antisites weren't sought beside a guest, while one of the host's own defects stands for any small group that was found with that atom less or more. Guests weren't tried inside the liner or cap. This sort missed its lab check, of activation energies along wires' interfaces. Differences between liners or caps were off by 0.39 eV, or 128% of their measured size. Real liners and caps are often amorphous, and ours are crystals."}, {"for": ["coincidence interface of Pnma NiSi(010) with two sheets of graphene"], "about": "r²SCAN+rVV10 forms and saddles in the DFT code, from a learned potential's search, with the other methods as single points on those structures, scaled to their own lattices. They're at 0 K, with one defect in a small periodic cell. Each migration barrier counts from the lowest state in its own cell, so an interface that binds the mover can have a higher one than the crystal and still carry more. A migration barrier leaves out the cost of forming the defect. Antisites weren't sought beside a guest, while one of the host's own defects stands for any small group that was found with that atom less or more. Guests weren't tried inside the liner or cap. This sort missed its lab check, of activation energies along wires' interfaces. Differences between liners or caps were off by 0.39 eV, or 128% of their measured size. Real liners and caps are often amorphous, and ours are crystals."}], "members": [{"member": "coincidence interface of Pnma NiSi(010) with Ta-terminated WC-type TaN(0001)", "note": "The clean interface already has Si near a site of the crystal's Ni (1.1 Å from the plane). Sites here are named by their atoms in the clean cell. So a guest or vacancy in such an atom's place is really on the other sublattice, and its binding includes that antisite's removal, while the other element in its place restores the crystal's order.", "r²SCAN": 2.19, "PBEsol": 2.04, "RPBE": 2.08}, {"member": "coincidence interface of Pnma NiSi(010) with two sheets of graphene", "r²SCAN+rVV10": 2.13, "rev-vdW-DF2": 1.98, "RPBE+D4": 2.0}]}, {"quantity": "segregation energy of the lowest state, in eV (negative where it's bound)", "methods_and_checks": [{"for": ["coincidence interface of Pnma NiSi(010) with Ta-terminated WC-type TaN(0001)"], "about": "r²SCAN forms and saddles in the DFT code, from a learned potential's search, with the other methods as single points on those structures, scaled to their own lattices. They're at 0 K, with one defect in a small periodic cell. Each migration barrier counts from the lowest state in its own cell, so an interface that binds the mover can have a higher one than the crystal and still carry more. A migration barrier leaves out the cost of forming the defect. Antisites weren't sought beside a guest, while one of the host's own defects stands for any small group that was found with that atom less or more. Guests weren't tried inside the liner or cap. This sort missed its lab check, of activation energies along wires' interfaces. Differences between liners or caps were off by 0.39 eV, or 128% of their measured size. Real liners and caps are often amorphous, and ours are crystals."}, {"for": ["coincidence interface of Pnma NiSi(010) with two sheets of graphene"], "about": "r²SCAN+rVV10 forms and saddles in the DFT code, from a learned potential's search, with the other methods as single points on those structures, scaled to their own lattices. They're at 0 K, with one defect in a small periodic cell. Each migration barrier counts from the lowest state in its own cell, so an interface that binds the mover can have a higher one than the crystal and still carry more. A migration barrier leaves out the cost of forming the defect. Antisites weren't sought beside a guest, while one of the host's own defects stands for any small group that was found with that atom less or more. Guests weren't tried inside the liner or cap. This sort missed its lab check, of activation energies along wires' interfaces. Differences between liners or caps were off by 0.39 eV, or 128% of their measured size. Real liners and caps are often amorphous, and ours are crystals."}], "members": [{"member": "coincidence interface of Pnma NiSi(010) with Ta-terminated WC-type TaN(0001)", "note": "The clean interface already has Si near a site of the crystal's Ni (1.1 Å from the plane). Sites here are named by their atoms in the clean cell. So a guest or vacancy in such an atom's place is really on the other sublattice, and its binding includes that antisite's removal, while the other element in its place restores the crystal's order.", "r²SCAN": -2.99, "PBEsol": -2.97, "RPBE": -2.94}, {"member": "coincidence interface of Pnma NiSi(010) with two sheets of graphene", "r²SCAN+rVV10": -3.02, "rev-vdW-DF2": -2.79, "RPBE+D4": -3.09}]}, {"quantity": "migration barrier in the easiest direction less the perfect crystal's, in eV", "methods_and_checks": [{"for": ["coincidence interface of Pnma NiSi(010) with Ta-terminated WC-type TaN(0001)"], "about": "r²SCAN forms and saddles in the DFT code, from a learned potential's search, with the other methods as single points on those structures, scaled to their own lattices. They're at 0 K, with one defect in a small periodic cell. Each migration barrier counts from the lowest state in its own cell, so an interface that binds the mover can have a higher one than the crystal and still carry more. A migration barrier leaves out the cost of forming the defect. Antisites weren't sought beside a guest, while one of the host's own defects stands for any small group that was found with that atom less or more. Guests weren't tried inside the liner or cap. This sort missed its lab check, of activation energies along wires' interfaces. Differences between liners or caps were off by 0.39 eV, or 128% of their measured size. Real liners and caps are often amorphous, and ours are crystals."}, {"for": ["coincidence interface of Pnma NiSi(010) with two sheets of graphene"], "about": "r²SCAN+rVV10 forms and saddles in the DFT code, from a learned potential's search, with the other methods as single points on those structures, scaled to their own lattices. They're at 0 K, with one defect in a small periodic cell. Each migration barrier counts from the lowest state in its own cell, so an interface that binds the mover can have a higher one than the crystal and still carry more. A migration barrier leaves out the cost of forming the defect. Antisites weren't sought beside a guest, while one of the host's own defects stands for any small group that was found with that atom less or more. Guests weren't tried inside the liner or cap. This sort missed its lab check, of activation energies along wires' interfaces. Differences between liners or caps were off by 0.39 eV, or 128% of their measured size. Real liners and caps are often amorphous, and ours are crystals."}], "members": [{"member": "coincidence interface of Pnma NiSi(010) with Ta-terminated WC-type TaN(0001)", "note": "The clean interface already has Si near a site of the crystal's Ni (1.1 Å from the plane). Sites here are named by their atoms in the clean cell. So a guest or vacancy in such an atom's place is really on the other sublattice, and its binding includes that antisite's removal, while the other element in its place restores the crystal's order.", "r²SCAN": 1.3, "PBEsol": 1.3, "RPBE": 1.34}, {"member": "coincidence interface of Pnma NiSi(010) with two sheets of graphene", "r²SCAN+rVV10": 1.25, "rev-vdW-DF2": 1.24, "RPBE+D4": 1.15}]}, {"quantity": "activation energy of that mover's dilute flux in the easiest direction less the perfect crystal's, in eV (with the segregation energy counted)", "methods_and_checks": [{"for": ["coincidence interface of Pnma NiSi(010) with Ta-terminated WC-type TaN(0001)"], "about": "r²SCAN forms and saddles in the DFT code, from a learned potential's search, with the other methods as single points on those structures, scaled to their own lattices. They're at 0 K, with one defect in a small periodic cell. Each migration barrier counts from the lowest state in its own cell, so an interface that binds the mover can have a higher one than the crystal and still carry more. A migration barrier leaves out the cost of forming the defect. Antisites weren't sought beside a guest, while one of the host's own defects stands for any small group that was found with that atom less or more. Guests weren't tried inside the liner or cap. This sort missed its lab check, of activation energies along wires' interfaces. Differences between liners or caps were off by 0.39 eV, or 128% of their measured size. Real liners and caps are often amorphous, and ours are crystals."}, {"for": ["coincidence interface of Pnma NiSi(010) with two sheets of graphene"], "about": "r²SCAN+rVV10 forms and saddles in the DFT code, from a learned potential's search, with the other methods as single points on those structures, scaled to their own lattices. They're at 0 K, with one defect in a small periodic cell. Each migration barrier counts from the lowest state in its own cell, so an interface that binds the mover can have a higher one than the crystal and still carry more. A migration barrier leaves out the cost of forming the defect. Antisites weren't sought beside a guest, while one of the host's own defects stands for any small group that was found with that atom less or more. Guests weren't tried inside the liner or cap. This sort missed its lab check, of activation energies along wires' interfaces. Differences between liners or caps were off by 0.39 eV, or 128% of their measured size. Real liners and caps are often amorphous, and ours are crystals."}], "members": [{"member": "coincidence interface of Pnma NiSi(010) with Ta-terminated WC-type TaN(0001)", "note": "The clean interface already has Si near a site of the crystal's Ni (1.1 Å from the plane). Sites here are named by their atoms in the clean cell. So a guest or vacancy in such an atom's place is really on the other sublattice, and its binding includes that antisite's removal, while the other element in its place restores the crystal's order.", "r²SCAN": -1.69, "PBEsol": -1.67, "RPBE": -1.59}, {"member": "coincidence interface of Pnma NiSi(010) with two sheets of graphene", "r²SCAN+rVV10": -1.77, "rev-vdW-DF2": -1.55, "RPBE+D4": -1.94}]}]}